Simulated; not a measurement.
{"series": "Light impurities in TiB₂, at B vacancies", "what_changes": "the guest", "about": "These values are gathered from the members' own records, and the series may have further members that aren't given here. A pair of members is compared in the methods that have both. The methods disagree on it if two put it in opposite orders, each by more than any stated margin, and it's otherwise too close to tell if one is within that margin. Signs are counted likewise. A percentage is null where the mean size is within the margin. Agreement between methods doesn't show that they're right.", "quantities": [{"quantity": "the static solution energy from the guest's element, with the removed atom going to its own pure element, in eV", "methods_and_checks": ["Calculated in VASP, in an ideal crystal, at r²SCAN's structures, which began from learned potentials' searches. The other methods are single points. We found no sound measurement for this sort of guest and host, so these values are unchecked."], "members": [{"member": "H", "note": "The guest's element is taken as H₂ gas.", "r²SCAN": 3.05, "r²SCAN+rVV10": 3.05, "PBEsol": 2.95, "RPBE": 3.03}, {"member": "C", "note": "The guest's element is taken as diamond, which is not its standard state.", "r²SCAN": 1.5, "r²SCAN+rVV10": 1.49, "PBEsol": 1.36, "RPBE": 1.43}, {"member": "N", "note": "The guest's element is taken as N₂ gas.", "r²SCAN": 3.01, "r²SCAN+rVV10": 2.88, "PBEsol": 2.54, "RPBE": 3.26}, {"member": "O", "note": "The guest's element is taken as O₂ gas.", "r²SCAN": 2.45, "r²SCAN+rVV10": 2.38, "PBEsol": 2.4, "RPBE": 2.72}, {"member": "F", "note": "The guest's element is taken as F₂ gas.", "r²SCAN": 3.45, "r²SCAN+rVV10": 3.4, "PBEsol": 3.75, "RPBE": 3.88}, {"member": "Cl", "note": "The guest's element is taken as Cl₂ gas.", "r²SCAN": 8.85, "r²SCAN+rVV10": 8.68, "PBEsol": 8.14, "RPBE": 8.89}], "agreement": {"margin": 0.03, "all methods": {"on_each_member's_sign": {"agree": 6, "disagree": 0}, "on_each_pair's_order": {"agree": 14, "disagree": 1}}, "r²SCAN+rVV10 against r²SCAN": {"on_each_member's_sign": {"agree": 6, "disagree": 0}, "on_each_pair's_order": {"agree": 15, "disagree": 0}, "mean_difference": -0.0717, "mean_absolute_difference_as_percent_of_the_mean_size": 1.9, "mean_absolute_difference_in_changes_between_members_as_percent_of_their_mean_size": 3.1}, "PBEsol against r²SCAN": {"on_each_member's_sign": {"agree": 6, "disagree": 0}, "on_each_pair's_order": {"agree": 15, "disagree": 0}, "mean_difference": -0.195, "mean_absolute_difference_as_percent_of_the_mean_size": 7.9, "mean_absolute_difference_in_changes_between_members_as_percent_of_their_mean_size": 16.0}, "RPBE against r²SCAN": {"on_each_member's_sign": {"agree": 6, "disagree": 0}, "on_each_pair's_order": {"agree": 14, "disagree": 1}, "mean_difference": 0.15, "mean_absolute_difference_as_percent_of_the_mean_size": 4.8, "mean_absolute_difference_in_changes_between_members_as_percent_of_their_mean_size": 9.0}}}, {"quantity": "the static binding energy of an interstitial guest to the vacancy, positive where they attract, in eV", "methods_and_checks": ["Calculated in VASP, in an ideal crystal, at r²SCAN's structures, which began from learned potentials' searches. The other methods are single points. We found no sound measurement for this sort of guest and host, so these values are unchecked."], "members": [{"member": "H", "r²SCAN": 1.74, "r²SCAN+rVV10": 1.74, "PBEsol": 1.67, "RPBE": 1.66}, {"member": "C", "r²SCAN": 7.94, "r²SCAN+rVV10": 8.07, "PBEsol": 8.03, "RPBE": 7.58}, {"member": "N", "r²SCAN": 4.88, "r²SCAN+rVV10": 4.99, "PBEsol": 5.16, "RPBE": 4.73}, {"member": "O", "r²SCAN": 3.23, "r²SCAN+rVV10": 3.24, "PBEsol": 3.35, "RPBE": 3.17}, {"member": "F", "r²SCAN": 3.52, "r²SCAN+rVV10": 3.53, "PBEsol": 3.46, "RPBE": 3.36}, {"member": "Cl", "r²SCAN": 6.43, "r²SCAN+rVV10": 6.49, "PBEsol": 6.71, "RPBE": 6.04}], "agreement": {"margin": 0.03, "all methods": {"on_each_member's_sign": {"agree": 6, "disagree": 0}, "on_each_pair's_order": {"agree": 15, "disagree": 0}}, "r²SCAN+rVV10 against r²SCAN": {"on_each_member's_sign": {"agree": 6, "disagree": 0}, "on_each_pair's_order": {"agree": 15, "disagree": 0}, "mean_difference": 0.0533, "mean_absolute_difference_as_percent_of_the_mean_size": 1.2, "mean_absolute_difference_in_changes_between_members_as_percent_of_their_mean_size": 2.4}, "PBEsol against r²SCAN": {"on_each_member's_sign": {"agree": 6, "disagree": 0}, "on_each_pair's_order": {"agree": 15, "disagree": 0}, "mean_difference": 0.107, "mean_absolute_difference_as_percent_of_the_mean_size": 3.2, "mean_absolute_difference_in_changes_between_members_as_percent_of_their_mean_size": 6.7}, "RPBE against r²SCAN": {"on_each_member's_sign": {"agree": 6, "disagree": 0}, "on_each_pair's_order": {"agree": 15, "disagree": 0}, "mean_difference": -0.2, "mean_absolute_difference_as_percent_of_the_mean_size": 4.3, "mean_absolute_difference_in_changes_between_members_as_percent_of_their_mean_size": 6.0}}}]}